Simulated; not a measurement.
{"film": "amorphous In–Zn oxide (In:Zn = 5:1)", "defect": "one H in an oxygen vacancy", "series": "Single H atoms in oxygen vacancies in amorphous In–Zn oxide (In:Zn = 5:1), from site to site", "method": "Plane-wave PAW DFT in our DFT code, at the one k-point (¼, ¼, ¼) and at the film's own fixed lattice. r²SCAN found the structures, with the middle of a smooth cutoff at 330 eV in the searches and then at 540 eV. HSE06, DD-PBE0 and HISS are single points at those structures, at 510 eV. DD-PBE0 has 1/ε∞ = 0.244 of exact exchange, by the film's calculated ε∞, and HISS is a double range-separated hybrid. An even number of electrons was relaxed without spin, and then tested for a lower magnetic state in r²SCAN, but in the hybrids only at saddles with a narrow gap. \"HSE06, relaxed\" is no single point, but has each structure converged again in HSE06. At each charge DFT relaxed starting structures about the site, and for a full shell that stayed there a learned potential proposed more. The lowest form at the site was taken, which needn't be the lowest in the cell. Where hops were searched, it then settled, step by step, into any lower minimum that it reaches with its electrons kept, either over less than 0.2 eV or, if that minimum is no hop away, by a way no higher than its lowest hop. Values are for the settled form unless they say otherwise. Only forms with the H on metal were searched, and a hydroxyl beside trapped electrons may lie lower. Further electrons count as the defect's if a metal within 4.2 Å of the H has a good share of them, so their trap may be a new bond beside it. Some starts at −1 moved metals or an O by 1 to 3 Å to make room for one, and how fast such a form arises is unknown. The learned potential followed up only the first round of those starts, and only where that gave a new or lower form. A hop moves an O or H by over 1.5 Å to another site, or changes what an H is bonded to. It keeps any trapped electrons at every minimum and saddle on its way, and in r²SCAN has a barrier back of at least 0.15 eV. Its barrier is r²SCAN's highest saddle over the start, with no zero-point energy or correction for images. Where it has several, those within 0.1 eV of that one were tested too, and some lower ones, as where its prefactor is large. Its rate adds the waiting time over any of them that lengthens the wait by a quarter or more in some method. An untested one may still be the slowest. A rate is along that one way, and counts no time in any minimum but the start. A hop's end may fall further. A single hop may be undone, so these aren't the activation energies of diffusion. Climbing-image nudged elastic bands (NEBs) ran towards the likeliest neighbouring minima. A saddle was sought at each hump, and any that converged was relaxed down both sides, until saddles, or NEBs with no hump, joined the two ends, or a few rounds had run. The lowest hops found are given, with each sort of end in turn. Rates are from harmonic transition-state theory with quantum modes and no thermal expansion, times Skodje and Truhlar's tunnelling factor for a parabolic barrier. A prefactor is one saddle's rate divided by exp(−barrier/kT), so it includes the zero-point energy, which the barrier leaves out. Every method's rate has r²SCAN's prefactor, in which any other mode within 15 cm⁻¹ of zero counts as 15. The modes are the whole cell's, at the lower cutoff. Structures and charges are r²SCAN's. In, Ga and Zn count as bonded to O within 2.65, 2.35 and 2.5 Å, and to H within 2.45, 2.2 and 2.25. A bond to O is broken or made if it passes that by 0.15 Å on both sides. Coordinates are in Å from the O, the vacant site, the H or the middle of two H.", "film's_making": "The film is modelled by 7 cubic, periodic and stoichiometric cells of 174 atoms, with no surface and no hydrogen of their own. A learned potential cooled each from a melt, at 30 K/ps from 1,900 to 700 K, at no pressure. Most compositions were cooled more slowly, but those like this one then tend to crystallise. 1 more of this film's cells was dropped for beginning to crystallise. r²SCAN relaxed the cells to zero pressure, though a cube keeps a shear stress of about 1 GPa, and aged them: it put a vacancy (neutral, and +2) or a proton at each O, or a hydride beside each metal atom, relaxed, undid that and relaxed again, and kept any form that was over 0.04 eV lower with no O–O or metal–metal bond. A wider search can still find lower ones. A sputtered or ALD film isn't made so, and its structure may differ.", "known_errors": "At 34 sites r²SCAN's search was repeated with twice the effort and another seed. Of their 50 lowest barriers, 37 stayed within 0.05 eV. The rest moved by a median of 24%, and three several-fold, mostly as the defect began in another form. At the full cutoff and with opposite finite differences, 12 hops' r²SCAN prefactors moved by 0.08 of a decade (root mean square; 20%), but the harmonic approximation itself wasn't tested. Converged again in cells eight times as large, in r²SCAN at the lower cutoff, 61 barriers moved by 0.10 eV (root mean square; 12% of their mean), and most where the defect rearranges the film widely. Nine more had saddles whose filled level lay over r²SCAN's conduction edge or within 0.3 eV of it, and at least four of those ionised. Even with their electrons kept at the defect, the nine fell by 25% on average (17% in HSE06 at those structures), and two by over 75%. At the same structures, 31 r²SCAN barriers differed in VASP by 0.05 eV (root mean square; 6%). Against the RPA at the same structures, 36 barriers of defects with H were on average 12% lower in r²SCAN, and 7 to 8% in HSE06 and DD-PBE0, while HISS's scattered by 12%. For 24 of bare vacancies, the root mean square difference was 5% in HSE06 and DD-PBE0, 10% in r²SCAN and 14% in HISS.", "lab_check": "We found no measured barrier or rate that is known to be this defect's, so these values are unchecked. Models of films' anneals and transistors' drift that were built on like calculations have missed their tests against measurements.", "cell": {"atoms": "In60 Zn12 O102", "side_Å": 13.31, "film's_density_g/cm³": 6.63}, "site": "cell 2, site 88 (InZn2), an O that was chosen at random, apart from its cell's others", "charges": [{"charge": "+1", "start": {"vacant_O_site_in_the_perfect_film": {"its_metals_(and_how_many_O_each_has)": "Zn at 1.86 Å (4 O), Zn at 1.98 Å (4 O), In at 2.04 Å (5 O)", "Bader_charge_e": -1.28, "electron's_potential_energy_over_the_mean_at_O_eV": 0.45}, "hydrogen_is": "H on metal", "hydrogen": [{"nearest_O_Å": 2.799, "its_metals": "Zn at 1.71 Å (3 O), In at 1.79 Å (3 O)", "Bader_charge_e": -0.4}]}, "search": "36 relaxations at neighbouring places, 30 NEBs and 38 saddles", "hops": [{"hop": "from H on metal to a hydroxyl", "saddles_on_the_way": 2, "H_moves_Å": [2.06], "film's_change": {"furthest_move": "In by 1.00 Å", "move_over_0.5_Å": "2 In and 4 O", "bonds_broken": "4 In–O and 1 Zn–O", "bonds_made": "4 In–O"}, "saddle": {"its_unstable_mode_moves_most": "H", "hydrogen": [{"nearest_O_Å": 1.598, "its_metals": "Zn at 1.92 Å (3 O), In at 2.00 Å (3 O)", "Bader_charge_e": -0.05}], "atoms_within_3.5_Å_of_the_moving_H_xyz": "H 0.00 0.00 0.00; O -0.97 -1.12 0.58; Zn -0.02 1.85 -0.51; In 1.99 0.05 0.15; O -1.86 1.80 0.28; O 1.67 -1.27 1.73; In -0.10 -0.79 2.62; In -2.84 -0.13 0.67; O -0.79 -1.73 -2.23; Zn -1.00 0.05 -2.92; In -0.81 -3.03 -0.60; O -1.20 0.96 2.87", "imaginary_wavenumber_cm⁻¹": 1086}, "end": {"hydrogen_is": "a hydroxyl", "hydrogen": [{"nearest_O_Å": 0.975, "next_O_Å": 2.35, "between_those_O_Å": 2.78, "nearest_O's_metals": "In at 2.16 Å (6 O), In at 2.27 Å (5 O), In at 2.37 Å (5 O)", "Bader_charge_e": 0.56}], "trapped_electrons": {"of_the_highest_filled_level": "In with 3 O has 18% (and gains 0.76 e), Zn with 3 O has 16% (and gains 0.40 e)", "closest_of_those_metals": "In–Zn at 2.61 Å, against 3.42 in the perfect film"}}, "end_over_the_start_eV": {"r²SCAN": -0.42, "HSE06": -0.45, "DD-PBE0": -0.45, "HISS": -0.35, "HSE06, relaxed": -0.44}, "barrier_eV": {"r²SCAN": 0.98, "HSE06": 1.1, "DD-PBE0": 1.1, "HISS": 1.33, "HSE06, relaxed": 1.11}, "barrier's_range_across_methods": {"eV": 0.36, "percent_of_their_mean": 32}, "zero-point_change_eV": -0.07, "rates": {"100 °C": {"prefactor_THz": 78.0, "log10_of_the_rate_per_second": {"r²SCAN": 0.7, "HSE06": -1.0, "DD-PBE0": -0.9, "HISS": -4.1, "HSE06, relaxed": -1.1}, "range_in_decades": 4.8, "H's_rate_over_D's": 2.9}, "250 °C": {"prefactor_THz": 32.0, "log10_of_the_rate_per_second": {"r²SCAN": 4.1, "HSE06": 2.9, "DD-PBE0": 2.9, "HISS": 0.7, "HSE06, relaxed": 2.8}, "range_in_decades": 3.4, "H's_rate_over_D's": 2.0}, "400 °C": {"prefactor_THz": 22.0, "log10_of_the_rate_per_second": {"r²SCAN": 6.0, "HSE06": 5.1, "DD-PBE0": 5.1, "HISS": 3.4, "HSE06, relaxed": 5.0}, "range_in_decades": 2.7, "H's_rate_over_D's": 1.7}}}, {"hop": "from H on metal to a hydroxyl", "saddles_on_the_way": 2, "H_moves_Å": [2.86], "film's_change": {"furthest_move": "In by 1.03 Å", "move_over_0.5_Å": "2 In and 2 O", "bonds_broken": "3 In–O and 1 Zn–O", "bonds_made": "3 In–O"}, "saddle": {"its_unstable_mode_moves_most": "H", "hydrogen": [{"nearest_O_Å": 1.648, "its_metals": "In at 2.07 Å (3 O), Zn at 2.10 Å (3 O)", "Bader_charge_e": -0.04}], "atoms_within_3.5_Å_of_the_moving_H_xyz": "H 0.00 0.00 0.00; O -0.79 -1.25 -0.73; In 1.77 0.21 1.06; Zn -0.19 2.05 0.38; Zn -1.14 0.37 -1.91; O 0.68 0.22 -2.86; O 1.19 -1.29 2.37; O -1.65 -1.44 2.07; O -2.00 1.98 1.20; O 3.07 -0.41 -0.41; In -0.87 -2.94 0.77; O -2.38 1.84 -1.62; O 0.06 3.31 -1.10", "imaginary_wavenumber_cm⁻¹": 1189}, "end": {"hydrogen_is": "a hydroxyl", "hydrogen": [{"nearest_O_Å": 0.969, "next_O_Å": 2.37, "between_those_O_Å": 2.83, "nearest_O's_metals": "Zn at 2.14 Å (4 O), In at 2.29 Å (5 O), In at 2.42 Å (6 O)", "Bader_charge_e": 0.57}], "trapped_electrons": {"of_the_highest_filled_level": "In with 3 O has 21% (and gains 0.76 e), Zn with 3 O has 18% (and gains 0.39 e)", "closest_of_those_metals": "In–Zn at 2.59 Å, against 3.42 in the perfect film"}}, "end_over_the_start_eV": {"r²SCAN": -1.12, "HSE06": -1.08, "DD-PBE0": -1.09, "HISS": -0.91, "HSE06, relaxed": -1.07}, "barrier_eV": {"r²SCAN": 0.98, "HSE06": 1.21, "DD-PBE0": 1.21, "HISS": 1.58, "HSE06, relaxed": 1.21}, "barrier's_range_across_methods": {"eV": 0.6, "percent_of_their_mean": 48}, "zero-point_change_eV": -0.14, "rates": {"100 °C": {"prefactor_THz": 1700.0, "log10_of_the_rate_per_second": {"r²SCAN": 2.0, "HSE06": -1.1, "DD-PBE0": -1.1, "HISS": -6.1, "HSE06, relaxed": -1.1}, "range_in_decades": 8.1, "H's_rate_over_D's": 3.7}, "250 °C": {"prefactor_THz": 440.0, "log10_of_the_rate_per_second": {"r²SCAN": 5.2, "HSE06": 3.0, "DD-PBE0": 3.0, "HISS": -0.6, "HSE06, relaxed": 3.0}, "range_in_decades": 5.8, "H's_rate_over_D's": 2.2}, "400 °C": {"prefactor_THz": 250.0, "log10_of_the_rate_per_second": {"r²SCAN": 7.1, "HSE06": 5.3, "DD-PBE0": 5.4, "HISS": 2.6, "HSE06, relaxed": 5.3}, "range_in_decades": 4.5, "H's_rate_over_D's": 1.9}}}, {"hop": "from H on metal to a hydroxyl", "saddles_on_the_way": 2, "H_moves_Å": [2.18], "film's_change": {"furthest_move": "O by 0.95 Å", "move_over_0.5_Å": "2 O, 1 In and 1 Zn", "bonds_broken": "4 In–O", "bonds_made": "3 In–O"}, "saddle": {"its_unstable_mode_moves_most": "H", "hydrogen": [{"nearest_O_Å": 1.524, "its_metals": "Zn at 1.77 Å (3 O), In at 2.02 Å (3 O)", "Bader_charge_e": -0.04}], "atoms_within_3.5_Å_of_the_moving_H_xyz": "H 0.00 0.00 0.00; O -0.66 1.34 0.29; Zn -1.18 -0.09 -1.32; In 1.04 -1.71 -0.25; O -2.81 -0.18 -0.28; In 0.71 2.24 1.62; O -0.75 1.19 -2.64; In -2.60 0.90 1.55; O 2.73 -1.42 0.88; In -0.74 2.86 -1.39; O 2.60 2.11 0.67; O -2.47 -1.24 2.14", "imaginary_wavenumber_cm⁻¹": 1081}, "end": {"hydrogen_is": "a hydroxyl", "hydrogen": [{"nearest_O_Å": 0.978, "next_O_Å": 2.66, "between_those_O_Å": 2.72, "nearest_O's_metals": "In at 2.12 Å (5 O), In at 2.30 Å (5 O), In at 2.41 Å (6 O)", "Bader_charge_e": 0.51}], "trapped_electrons": {"of_the_highest_filled_level": "In with 3 O has 16% (and gains 0.72 e), Zn with 3 O has 14% (and gains 0.43 e)", "closest_of_those_metals": "In–Zn at 2.72 Å, against 3.42 in the perfect film"}}, "end_over_the_start_eV": {"r²SCAN": -0.09, "HSE06": -0.03, "DD-PBE0": -0.03, "HISS": 0.22, "HSE06, relaxed": -0.04}, "barrier_eV": {"r²SCAN": 0.99, "HSE06": 1.19, "DD-PBE0": 1.19, "HISS": 1.54, "HSE06, relaxed": 1.19}, "barrier's_range_across_methods": {"eV": 0.55, "percent_of_their_mean": 45}, "zero-point_change_eV": -0.1, "rates": {"100 °C": {"prefactor_THz": 340.0, "log10_of_the_rate_per_second": {"r²SCAN": 1.1, "HSE06": -1.6, "DD-PBE0": -1.5, "HISS": -6.3, "HSE06, relaxed": -1.5}, "range_in_decades": 7.4, "H's_rate_over_D's": 2.8}, "250 °C": {"prefactor_THz": 120.0, "log10_of_the_rate_per_second": {"r²SCAN": 4.5, "HSE06": 2.6, "DD-PBE0": 2.6, "HISS": -0.8, "HSE06, relaxed": 2.6}, "range_in_decades": 5.3, "H's_rate_over_D's": 2.0}, "400 °C": {"prefactor_THz": 81.0, "log10_of_the_rate_per_second": {"r²SCAN": 6.5, "HSE06": 5.0, "DD-PBE0": 5.0, "HISS": 2.4, "HSE06, relaxed": 5.0}, "range_in_decades": 4.1, "H's_rate_over_D's": 1.7}}}]}], "note_on_the_runs": "A run of rough relaxations has up to four, with the time of all and the steps of the longest.", "run_times": ["rough r²SCAN relaxations of a search, in our DFT code, 9 runs (174 atoms): 272 to 428 s each on 8 vCPUs (AMD EPYC, Intel Xeon).", "rough r²SCAN bands, with their saddles and descents, in our DFT code, 27 runs (174 atoms): 123 to 2,100 s each on 8 vCPUs (AMD EPYC, Intel Xeon).", "rough r²SCAN bands, with their saddles and descents, in our DFT code, 3 runs (174 atoms): 1,078 to 1,938 s each on 4 vCPUs (AMD EPYC).", "r²SCAN saddle search and single point, in our DFT code, 3 runs (174 atoms): 251 to 1,522 s each on 8 vCPUs (AMD EPYC, Intel Xeon).", "single points in HSE06, DD-PBE0, HISS, with the search for lower states, in our DFT code, 6 runs (174 atoms): 44 to 72 s each on one H100.", "HSE06 saddle search and single point, in our DFT code, 3 runs (174 atoms): 37 to 62 s each on one H100.", "r²SCAN relaxation and single point, in our DFT code, 3 runs (174 atoms): 379 to 728 s each on 8 vCPUs (AMD EPYC, Intel Xeon).", "HSE06 relaxation and single point, in our DFT code, 3 runs (174 atoms): 25 to 30 s each on one H100.", "the whole cell's rough r²SCAN force constants, by finite differences, in our DFT code, 4 runs (174 atoms): 205 to 220 s each on one H100."]}